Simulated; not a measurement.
{"formula": "Tc2O3Br4", "space_group": "C2/m", "property": "magnetic ground state among collinear orders", "method": {"name": "r²SCAN+rVV10", "program": "dft", "known_error": "On oxides and halides that come out as metals without a U in our tests, it told rightly whether a magnet has a net moment or is an antiferromagnet in 25 of 44, and gave moments to 32 of 38 that have no magnetic order. Its competing phases and elements may have used any of our builds. Put on one zero, their energies agreed within 0.13 meV per atom in nine of ten, but about one magnetic run in fifty ended in another state."}, "notes": ["The moments are spins alone, and a site's is that within a sphere whose radius is about 0.4 of its atom's shortest bond. That holds only a third to three quarters of a 4d or 5d ion's spin.", "A label such as O2 counts that element's sites, in the structure's order.", "Without a U, r²SCAN+rVV10 can turn an insulating oxide or halide with moments into a metal.", "r²SCAN+rVV10 can give a metal moments that are too large, or that the real one lacks, and can choose the wrong order."], "caution": "Some of these results are doubtful; see the notes after them.", "structure": {"cell": {"a": 15.984, "b": 3.701, "c": 6.851, "beta": 99.81}, "sites": [["Tc", "4i", 0.0496, 0, 0.2604], ["O", "2a", 0, 0, 0], ["O", "4i", 0.4512, 0, 0.7281], ["Br", "4i", 0.1014, 0, 0.6417], ["Br", "4i", 0.1968, 0, 0.2106]], "relaxed_in": "r²SCAN+rVV10", "starting_structure": "a guess, made by putting other elements into another crystal's structure, and relaxing or resizing it with learned potentials"}, "values": {"magnetic_order": "antiferromagnetic", "kind_of_order_is_decided_in_this_method": true, "net_moment_μB_per_formula_unit": 0.0, "site_moments_μB": {"Tc": [0.64, -0.64], "O2": [0.03, -0.03], "Br2": [0.13, -0.13]}, "list_of_orders": [{"order": "the ground state's order (spins opposed in all of the Tc–Tc pairs at 3.61 Å, none at 3.70 Å, all at 3.90 Å and all at 6.95 Å)", "energy_meV_per_magnetic_atom": -56}, {"order": "spins opposed in all of the Tc–Tc pairs at 3.61 Å, none at 3.70 Å, all at 3.90 Å and none at 6.95 Å", "energy_meV_per_magnetic_atom": -53}, {"order": "spins opposed in all of the Tc–Tc pairs at 3.61 Å, none at 3.70 Å, none at 3.90 Å and all at 6.95 Å", "energy_meV_per_magnetic_atom": -46}, {"order": "spins opposed in all of the Tc–Tc pairs at 3.61 Å, none at 3.70 Å, none at 3.90 Å and none at 6.95 Å", "energy_meV_per_magnetic_atom": -46}, {"order": "parallel spins (0.2 μB on Tc)", "energy_meV_per_magnetic_atom": 0}, {"order": "spins opposed in all of the Tc–Tc pairs at 3.61 Å, all at 3.70 Å, all at 3.90 Å and half at 6.95 Å (0.4 μB on Tc)", "energy_meV_per_magnetic_atom": 1.7}]}, "ground_state": {"method": "r²SCAN+rVV10", "program": "dft", "energy_above_hull_meV_per_atom": 18}, "notes_on_the_results": {"notes": ["By their coarse meshes of k-points, the list's energies can be several meV off.", "The crystal's relaxation began in space group P-1 with 9 atoms in the primitive cell, and ended within 0.03 Å of the higher symmetry of space group C2/m.", "Spins are opposed in all of the Tc–Tc pairs at 3.65 Å and in none at 3.70 Å. The spins form alternating (001) layers, 3.2 to 3.5 Å apart. The pairs that O bridges at over 140° are Tc–O–Tc at 3.65 Å (180°), all opposed; and Tc–O–Tc at 3.70 Å (175°), all parallel.", "This is the lowest state found from 13 collinear starts. The list's distances and energies, per Tc, are from rougher runs with fewer k-points, on the structure relaxed from parallel spins. With the two compared states relaxed and with the full k-points, this state lies 71 meV per Tc below parallel spins. The list leaves out further states, from −1.1 up."]}}